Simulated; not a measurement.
{"reaction": "BBr2Cl + HCl → BBrCl2 + HBr", "what": "Protolysis in the gas: the Cl of HCl takes the place of Br on B, and that leaves with its H.", "about": "One reaction of two uncharged molecules in the gas. The first is a precursor for atomic layer or chemical vapour deposition, a fragment of one or the product of its earlier exchanges, and the other a co-reactant, etchant, by-product or radical that it may meet. Such reactions run where doses overlap, and are only analogues of those on a surface. The reaction was listed by rule, so the same pair may react faster in another way, and its molecules may never have been made. Each is taken as a monomer, though some, such as BH3 and many of Al's, dimerise. Formulas show which atoms are joined, and no multiple bonds.", "method": {"program": "PySCF 2.15.1, in Gaussian basis sets with density fitting. Elements beyond Kr have scalar-relativistic core potentials, and lighter ones no relativity.", "search": "The learned potential OrbMol-v2 searched each molecule's shapes, conformers and spins. It sought the path from random guesses with the bonds half made, and by drawing the free molecules together, and followed each saddle down on both sides. Isomers of one complex are taken to interconvert freely.", "structures": "The lowest few forms of each molecule and the lowest path's saddles were relaxed in ωB97X-D3(BJ), in def2-TZVP with def2-SVP on C and H. So were that path's intermediates, and the reactants' complex and the deepest one where the potential binds them by over 34 kJ/mol, in one whole spin. That functional also gave the harmonic vibrations (by finite differences), the dipoles, the Mayer bond orders and the Hirshfeld charges, whose free atoms are spherical, spin-restricted Hartree–Fock ones.", "energies": "Single points on those structures in def2-TZVPD, with no counterpoise correction. ωB97M-V is the main method, and each molecule has the spin that is lowest in it. Open shells are unrestricted, and so is a singlet saddle, pair's complex or molecule with a partly filled d shell, where ωB97X-D3(BJ) finds that lower. Those states were tested for stability only in that functional, from which the others start. The d⁰ molecules of Cr, Ru and Os were tested too, unless a doubt says otherwise, but are taken as open shells only where all four functionals prefer that by 8 kJ/mol or more, since exact exchange favours it. Other singlet molecules are restricted and untested. r²SCAN has no exact exchange, and usually puts barriers too low. Spin–orbit coupling is left out, but for the levels of free O, OH and halogen atoms, which are from separate first-order PBE0 runs in our DFT code.", "CCSD(T)": "On restricted Hartree–Fock orbitals with a frozen core, in def2-TZVPP, plus MP2's change on going to def2-QZVPP. It isn't extrapolated to a complete basis. Transition metals' outer s and p shells, and the d shells of Ga to Br and In to I, are correlated in these valence bases with no counterpoise correction, which overbinds their saddles and complexes (by up to 26 kJ/mol, or 39%, in a few tests in MP2).", "thermal_terms": "Ideal gases at 1 bar, of rigid rotors with unscaled harmonic vibrations, each in one conformer. The entropy of modes under about 100 cm⁻¹ is damped by Grimme's formula. All the methods share these terms.", "rates": "Transition-state theory from the free reactants over each saddle, with Eckart's tunnelling. That is in series with their meeting, as hard spheres 5 Å across, and with the products' parting, by detailed balance with such a meeting (or for a single product, with its falling apart at kT/h). They're forward rates, in the limit of high pressure, with any complex in a steady state. An error of 10 kJ/mol changes one eightfold at 300 °C. The shared entropies' error can be tenfold too, and isn't in the spread."}, "known_errors": ["Against measurements on small molecules, ωB97M-V missed three of our five marks. Its reaction enthalpies are off by 7 kJ/mol on average (8%) in 27 cases with no transition metal, which passed, and by 20 (24%) in 14 with one, which missed. Its 16 rates of abstraction are off threefold on average, which passed. Its 12 other rates are off twentyfold, and their changes between like cases by 106%, which missed. The worst are its only two of transition metals: Ti(NMe2)4 with NH3 is ten million times too slow, for no known reason, and Fe(CO)4 with H2, which changes spin, 20,000 times too fast. Its 20 activation energies are off by 7 kJ/mol (42%), which missed. In that order CCSD(T), which lacks that Ti case, is off by 6%, 16%, elevenfold, eightfold and 21%. Four more cases have no calculated rate. Nearly all the rates are of silanes and germanes, and none is of Mo, W, Ru, Rh or Ir, nor of an exchange between centres, a silylation, an addition to an oxo or a transfer of O.", "In 47 random cases with a rate, most of them small, a separate search from other random starts gave one over ten times higher in 1 (2%), by 300,000 times, and over ten times lower in 2.", "DFT refines only the potential's lowest saddle for a stage, unless that fails. "], "molecules": {"BBr2Cl": {"spin": "singlet", "reacting_bonds": ["B–Br 1.90 Å, order 1.36"], "charges_e": ["B +0.11"], "dipole_D": 0.04, "symmetry_number": 2}, "HCl": {"spin": "singlet", "reacting_bonds": ["H–Cl 1.28 Å, order 0.99"], "dipole_D": 1.26, "symmetry_number": 1}, "BBrCl2": {"spin": "singlet", "reacting_bonds": ["B–Cl 1.74 Å, order 1.34"], "charges_e": ["B +0.14"], "dipole_D": 0.05, "symmetry_number": 2}, "HBr": {"spin": "singlet", "reacting_bonds": ["H–Br 1.42 Å, order 0.99"], "dipole_D": 0.95, "symmetry_number": 1}}, "reaction_enthalpy_at_298_K_kJ_mol": {"ωB97M-V": -12.3, "PW6B95-D3(BJ)": -11.4, "PBE0-D3(BJ)": -10.5, "r²SCAN-D4": -11.8, "CCSD(T)": -8.6, "range": "3.7 kJ/mol, 34% of their mean size", "signs": "agree"}, "of_which_zero_point_kJ_mol": -0.3, "reaction_entropy_at_298_K_J_mol_K": 0.4, "ωB97M-V_reaction_free_energy_at_1_bar_kJ_mol": {"100 °C": -12.4, "200 °C": -12.5, "300 °C": -12.5, "400 °C": -12.5}, "paths": [{"whole_spin": "singlet", "tries": 192, "path": "The lowest found. A lower one may exist.", "stages": [{"saddle_between": "the reactants' complex and the products' complex, by descents in DFT", "imaginary_mode_cm-1": "908i", "enthalpy_over_the_free_reactants_at_298_K_kJ_mol": {"ωB97M-V": 83.5, "PW6B95-D3(BJ)": 79.6, "PBE0-D3(BJ)": 65.5, "r²SCAN-D4": 65.1, "CCSD(T)": 88.7, "range": "23.6 kJ/mol, 31% of their mean size", "signs": "agree"}, "of_which_zero_point_kJ_mol": -4.0, "entropy_at_298_K_J_mol_K": -138.4, "parting": ["B–Br 2.17 Å, order 0.82", "H–Cl 1.56 Å, order 0.45"], "forming": ["B–Cl 1.97 Å, order 0.85", "H–Br 1.69 Å, order 0.48"], "charge_on_the_first_reactants_atoms_e": -0.12, "structure_Å": "Cl 0.00 0.00 0.00; B 1.18 -1.07 -0.76; Br 2.04 -2.42 0.33; Br 0.35 -1.97 -2.55; Cl 2.51 -0.05 -1.79; H 1.63 -0.90 -2.77"}]}], "rates": {"°C": [100, 200, 300, 400], "log10_rate_constant_cm3_per_molecule_and_s": {"ωB97M-V": [-25.1, -22.5, -20.8, -19.6], "PW6B95-D3(BJ)": [-24.5, -22.1, -20.4, -19.3], "PBE0-D3(BJ)": [-22.6, -20.5, -19.2, -18.2], "r²SCAN-D4": [-22.5, -20.5, -19.1, -18.1], "CCSD(T)": [-25.8, -23.1, -21.3, -20.0], "range": [3.3, 2.6, 2.2, 1.9]}, "ωB97M-V_log10_chance_per_collision": [-15.7, -13.2, -11.5, -10.3], "ωB97M-V_limited_at_300_°C_by": "a saddle", "ωB97M-V_tunnelling_factor_at_the_highest_saddle": [1.8, 1.4, 1.3, 1.2]}, "run_times": ["search over shapes, conformers and spins, with the learned potential OrbMol-v2, 4 runs (2 to 4 atoms): 10 to 14 s each on 4 vCPUs (AMD EPYC).", "ωB97X-D3(BJ) relaxations and vibrations, and single points in four functionals, in PySCF, 2 runs (4 atoms): 57 to 113 s each on 8 vCPUs (AMD EPYC).", "ωB97X-D3(BJ) relaxations and vibrations, and single points in four functionals, in PySCF, 2 runs (2 atoms): 8 to 10 s each on 4 vCPUs (AMD EPYC).", "search for a reaction's path, with the learned potential OrbMol-v2, 2 runs (6 atoms): 71 to 186 s each on 16 vCPUs (AMD EPYC).", "ωB97X-D3(BJ) saddle search and vibrations, and single points in four functionals, in PySCF (6 atoms): 1,687 s on 8 vCPUs (AMD EPYC).", "CCSD(T) in a triple-zeta basis, and MP2 in that and a quadruple-zeta one, in PySCF, 3 runs (4 to 6 atoms): 47 to 358 s each on 8 vCPUs (AMD EPYC).", "CCSD(T) in a triple-zeta basis, and MP2 in that and a quadruple-zeta one, in PySCF, 2 runs (2 atoms): 4 to 6 s each on 4 vCPUs (AMD EPYC)."]}